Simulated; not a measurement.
{"series": "The ideal strength of bcc Mo in shear on (1 1 2) along [-1 -1 1], by pressure", "what_changes": "the hydrostatic pressure", "about": "These values are gathered from the members' own records, and the series may have further members that aren't given here. A pair of members is compared in the methods that have both. The methods disagree on it if two put it in opposite orders, each by more than any stated margin, and it's otherwise too close to tell if one is within that margin. Signs are counted likewise. A percentage is null where the mean size is within the margin. Agreement between methods doesn't show that they're right.", "quantities": [{"quantity": "the peak stress, in GPa", "methods_and_checks": [{"for": ["-2 GPa", "4 GPa", "8 GPa"], "about": "The ideal strength is the first peak of the true stress against the engineering strain, along a path that keeps the cell's periodicity and the symmetry that the load leaves. It is an upper bound for a crystal with no defects, and real ones usually fail far below it. Each functional followed its own path in VASP 6.6.1 (a patched build). Values of this sort haven't been checked against measurements."}, {"for": ["0 GPa"], "about": "The ideal strength is the first peak of the true stress against the engineering strain, along a path that keeps the cell's periodicity and the symmetry that the load leaves. It is an upper bound for a crystal with no defects, and real ones usually fail far below it. Each functional followed its own path in VASP 6.6.1 (a patched build). On the cases calculated so far, the main method missed its check against published measurements, most of them taken from abstracts or at second hand: a crystal's lowest limit in shear differed from the stress at an indenter's first pop-in by 38% (1.9 GPa) at the median of 22 crystals, and was the higher in 12, and the order was right in 83% of the pairs whose measurements differ by over 30%."}], "members": [{"member": "-2 GPa", "r2SCAN": 16.2, "PBEsol": 16.0, "RPBE": 14.5}, {"member": "0 GPa", "r2SCAN": 16.5, "PBEsol": 16.3, "RPBE": 14.8}, {"member": "4 GPa", "r2SCAN": 17.1, "PBEsol": 17.0, "RPBE": 15.5}, {"member": "8 GPa", "r2SCAN": 17.7, "PBEsol": 17.5, "RPBE": 16.1}], "agreement": {"margin": 0.2, "all methods": {"on_each_member's_sign": {"agree": 4, "disagree": 0}, "on_each_pair's_order": {"agree": 6, "disagree": 0}}, "PBEsol against r2SCAN": {"on_each_member's_sign": {"agree": 4, "disagree": 0}, "on_each_pair's_order": {"agree": 6, "disagree": 0}, "mean_difference": -0.175, "mean_absolute_difference_as_percent_of_the_mean_size": 1.0, "mean_absolute_difference_in_changes_between_members_as_percent_of_their_mean_size": 5.9}, "RPBE against r2SCAN": {"on_each_member's_sign": {"agree": 4, "disagree": 0}, "on_each_pair's_order": {"agree": 6, "disagree": 0}, "mean_difference": -1.65, "mean_absolute_difference_as_percent_of_the_mean_size": 9.8, "mean_absolute_difference_in_changes_between_members_as_percent_of_their_mean_size": 7.8}}}, {"quantity": "the strain at the peak, in per cent", "methods_and_checks": [{"for": ["-2 GPa", "4 GPa", "8 GPa"], "about": "The ideal strength is the first peak of the true stress against the engineering strain, along a path that keeps the cell's periodicity and the symmetry that the load leaves. It is an upper bound for a crystal with no defects, and real ones usually fail far below it. Each functional followed its own path in VASP 6.6.1 (a patched build). Values of this sort haven't been checked against measurements."}, {"for": ["0 GPa"], "about": "The ideal strength is the first peak of the true stress against the engineering strain, along a path that keeps the cell's periodicity and the symmetry that the load leaves. It is an upper bound for a crystal with no defects, and real ones usually fail far below it. Each functional followed its own path in VASP 6.6.1 (a patched build). On the cases calculated so far, the main method missed its check against published measurements, most of them taken from abstracts or at second hand: a crystal's lowest limit in shear differed from the stress at an indenter's first pop-in by 38% (1.9 GPa) at the median of 22 crystals, and was the higher in 12, and the order was right in 83% of the pairs whose measurements differ by over 30%."}], "members": [{"member": "-2 GPa", "r2SCAN": 17.5, "PBEsol": 17.5, "RPBE": 17.5}, {"member": "0 GPa", "r2SCAN": 17.5, "PBEsol": 17.5, "RPBE": 17.5}, {"member": "4 GPa", "r2SCAN": 17.5, "PBEsol": 17.5, "RPBE": 17.5}, {"member": "8 GPa", "r2SCAN": 17.5, "PBEsol": 17.5, "RPBE": 17.5}], "agreement": {"margin": 2.0, "all methods": {"on_each_member's_sign": {"agree": 4, "disagree": 0}, "on_each_pair's_order": {"agree": 0, "disagree": 0, "too_close_to_tell": 6}}, "PBEsol against r2SCAN": {"on_each_member's_sign": {"agree": 4, "disagree": 0}, "on_each_pair's_order": {"agree": 0, "disagree": 0, "too_close_to_tell": 6}, "mean_difference": 0.0, "mean_absolute_difference_as_percent_of_the_mean_size": 0.0, "mean_absolute_difference_in_changes_between_members_as_percent_of_their_mean_size": null}, "RPBE against r2SCAN": {"on_each_member's_sign": {"agree": 4, "disagree": 0}, "on_each_pair's_order": {"agree": 0, "disagree": 0, "too_close_to_tell": 6}, "mean_difference": 0.0, "mean_absolute_difference_as_percent_of_the_mean_size": 0.0, "mean_absolute_difference_in_changes_between_members_as_percent_of_their_mean_size": null}}}]}